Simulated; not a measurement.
{"material": "Pnma NiGe(001) on P6₃/mmc WSe₂(0001)", "family": "metals on semiconductors and insulators", "design": {"substrate": "WSe2", "film": "NiGe", "fit": 1}, "method": "One abrupt interface between two stoichiometric slabs in vacuum, at 0 K, with the film strained to the substrate. Indices are on the axes of each space group's standard setting. Each crystal was relaxed beforehand in r²SCAN+rVV10 in VASP. The learned potential PET-MAD ranked its faces and endings, and with D3 chose the arrangement, and but for magnetic metals and some other magnets set the film's thinning and inner displacements and each slab's far face, which DFT holds as they are. r²SCAN+rVV10 in our DFT code (PAW, 480 eV, dipole correction) relaxed up to 6 Å on each side of the interface, and the same atoms of each slab alone, for up to three pairs of endings. The values are those of the pair with the highest work of separation less the cost of its two cuts, which is the potential's less what the bare slabs gain in DFT. Band edges are those of the unstrained bulk crystals in HSE06, plus any spin–orbit shift from r²SCAN in VASP, lined up by the atoms' potentials in each slab's middle, and followed to the interface along any field there.", "check_against_measurements": {"summary": "The barriers were compared with published measurements on 249 pairs, whatever face was measured and with a pair's two barriers related by its measured gap, and were 0.45 eV off for electrons and 0.53 for holes (root mean square), with the largest misses on wide gaps. Their differences between two substrates under one metal beat predicting none, though for electrons only narrowly without the gaps of over 5 eV, but those between two metals on one substrate didn't: they were 0.44 eV off against 0.38, though 70% of those measured at 0.2 eV or more had the right sign. The works were compared with those of 62 pairs, mostly from liquid drops on ceramics or glass and then raised by 28% (the median by which the solid metals' calculated surface energies exceed their liquids' measured surface tensions), and were 0.76 J/m² too high on average, most of all on nitrides, SiC and diamond, and their differences were worse than predicting none (1.04 against 0.54 J/m²). The dipole is unchecked. Where two metals' barriers were calculated to differ by 0.65 eV or more, the measured difference was typically a third of that, so a ranking of metals is the calculation's, and may not hold in real contacts. The 25 electron barriers that were calculated at 0.6 eV or less, with 1.5 eV or more for holes, were 0.5 eV too low on average. About a fifth of the library was added after this comparison: most of its magnets, ordered alloys and semimetals, every crystal of over 24 atoms, and those with Pr, Nd or a noble gas. Eleven electron barriers with those metals, seven of them Cr's, were then 0.77 eV off, or 0.43 without Cr on BN, which was 2.2 eV too low. Three more were stopped unfinished.", "properties": {"electron barrier": {"bar": "missed, with an error in a change of substrate of 0.63 eV, against a bar of 0.40 and 1.31 for predicting no change", "least_change_taken_as_resolved": "0.65 eV"}, "hole barrier": {"bar": "missed, with an error in a change of substrate of 0.80 eV, against a bar of 0.40 and 1.71 for predicting no change", "least_change_taken_as_resolved": "0.8 eV"}}, "failed": {"a barrier's change between two metals on one substrate": "an error of 0.44 eV, against a bar of 0.40 and 0.38 for predicting no change", "work of separation": "an error in a change of 1.04 J/m², against a bar of 0.45 and 0.54 for predicting no change"}}, "known_limit": "Against measurements of liquid metals on crystals with a gap, this method's works of separation did worse than predicting no change. They are those of ideal, clean faces, and can be many times the measured ones, above all on diamond, SiC and nitrides.", "warnings": ["Nothing tests how far the two crystals would react in time, or whether this interface could be grown. Other faces, endings or oxygen contents can give very different values."], "substrate": {"formula": "WSe2", "space_group": "P6_3/mmc", "lattice_lengths_A": [3.299, 3.299, 13.083], "face": "(0001)", "cells_in_the_ending": 1, "outer_planes_before_relaxing": "Se, W at 1.7 Å", "on_the_relaxed_bare_face": "each element's outermost atom lies at a depth of 0.0 Å for Se and 1.7 Å for W", "hse06_gap_eV": 1.42, "r2scan_rvv10_gap_without_spin_orbit_coupling_eV": 1.12, "spin_orbit_coupling_included": true, "bare_ionisation_energy_eV": 5.12, "bare_electron_affinity_eV": 3.7}, "film": {"formula": "NiGe", "space_group": "Pnma", "lattice_lengths_A": [5.315, 3.426, 5.777], "face": "(001)", "cells_in_the_ending": 1, "outer_planes_before_relaxing": "Ge, Ni at 0.6 Å, Ni at 1.3 Å, Ge at 1.9 Å", "on_the_relaxed_bare_face": "each element's outermost atom lies at a depth of 0.0 Å for Ge and 0.8 Å for Ni", "note": "The lattice lengths are the unstrained crystal's, and the bare levels the strained film's.", "bare_work_function_eV": 4.54}, "fit": "5 cells of NiGe(001) on 10 of WSe₂(0001), with [1-20] along [5-4-10], in 94.3 Å² and 200 atoms; the film is strained by +2.9% and +0.6% in the plane and −2.1% along its normal", "values": {"electron_barrier_eV": 0.57, "hole_barrier_eV": 0.85, "work_of_separation_J_per_m2": 0.42, "shortest_distance_across_A": 2.89, "interface_dipole_eV": 0.28}, "standard_errors": {}, "definitions": {"electron_barrier_eV": "The substrate's conduction edge less the Fermi level.", "hole_barrier_eV": "The Fermi level less the substrate's valence edge.", "work_of_separation_J_per_m2": "The energy to part the interface into two relaxed slabs, with the film still strained.", "shortest_distance_across_A": "The shortest distance between an atom of the substrate and one of the film.", "interface_dipole_eV": "How far joining raises the film's levels against the substrate's, from where a common vacuum level puts them."}, "search": ["the learned potential PET-MAD, with D3's dispersion, relaxed 32 placings, and has a work of separation of 0.65 J/m² for this one", "WSe₂ ends, before relaxing and in one cell of its face, in Se, W at 1.7 Å", "NiGe ends, before relaxing and in one cell of its face, in Ge, Ni at 0.6 Å, Ni at 1.3 Å, Ge at 1.9 Å"], "other_endings": [], "bonding": "shortest distance across 2.89 Å (Ge–Se, the film's atom first); contacts within 1.17 times their covalent radii and 0.7 Å of both atoms' shortest: none", "structure": {"cell_A": [[-1.65, 8.572, 0.0], [-9.898, -5.715, 0.0], [0.0, 0.0, 50.4]], "symbols": "Se W Se Se W Se Se W Se Se W Se Se W Se Se W Se Se W Se Se W Se Se W Se Se W Se Se W Se Se W Se Se W Se Se W Se Se W Se Se W Se Se W Se Se W Se Se W Se Se W Se Se W Se Se W Se Se W Se Se W Se Se W Se Se W Se Se W Se Se W Se Se W Se Se W Se Se W Se Se W Se Se W Se Se W Se Se W Se Se W Se Se W Se Se W Se Se W Se Se W Se Ge Ni Ni Ge Ge Ni Ni Ge Ge Ni Ni Ge Ge Ni Ni Ge Ge Ni Ni Ge Ge Ni Ni Ge Ge Ni Ni Ge Ge Ni Ni Ge Ge Ni Ni Ge Ge Ni Ni Ge Ge Ni Ni Ge Ge Ni Ni Ge Ge Ni Ni Ge Ge Ni Ni Ge Ge Ni Ni Ge Ge Ni Ni Ge Ge Ni Ni Ge Ge Ni Ni Ge Ge Ni Ni Ge Ge Ni Ni Ge", "substrate_atoms": 120, "positions_from_the_learned_potential_A": [[-6.59, -1.91, 7.37], [-8.24, -0.96, 9.04], [-6.59, -1.91, 10.7], [-8.25, -0.95, 14.01], [-6.6, -1.9, 15.68], [-8.25, -0.95, 17.35], [-6.6, -1.9, 20.56], [-8.25, -0.95, 22.22], [-6.6, -1.9, 23.89], [-8.3, -0.9, 27.2], [-6.66, -1.86, 28.87], [-8.29, -0.89, 30.56], [-8.24, 0.95, 7.37], [-9.89, 1.9, 9.04], [-8.24, 0.95, 10.7], [-9.9, 1.9, 14.01], [-8.25, 0.95, 15.68], [-9.9, 1.9, 17.35], [-8.25, 0.95, 20.56], [-9.9, 1.9, 22.22], [-8.25, 0.95, 23.89], [-9.95, 1.94, 27.21], [-8.31, 1.0, 28.88], [-9.96, 1.95, 30.54], [-4.94, 6.66, 7.37], [-4.95, -0.96, 9.04], [-4.95, 6.66, 10.7], [-4.95, -0.95, 14.01], [-3.3, -1.9, 15.68], [-4.95, -0.95, 17.35], [-3.3, -1.9, 20.56], [-4.95, -0.95, 22.22], [-3.3, -1.9, 23.89], [-5.0, -0.91, 27.2], [-3.33, -1.87, 28.86], [-5.0, -0.9, 30.48], [-4.94, 0.95, 7.37], [-6.59, 1.9, 9.04], [-4.95, 0.95, 10.7], [-6.6, 1.9, 14.01], [-4.95, 0.95, 15.68], [-6.6, 1.9, 17.35], [-4.95, 0.95, 20.56], [-6.6, 1.9, 22.22], [-4.95, 0.95, 23.89], [-6.66, 1.95, 27.2], [-4.99, 1.01, 28.85], [-6.65, 1.96, 30.51], [-6.59, 3.8, 7.37], [-8.24, 4.76, 9.04], [-6.59, 3.8, 10.7], [-8.25, 4.76, 14.01], [-6.6, 3.81, 15.68], [-8.25, 4.76, 17.35], [-6.6, 3.81, 20.56], [-8.25, 4.76, 22.22], [-6.6, 3.81, 23.89], [-6.65, -3.76, 27.2], [-6.65, 3.86, 28.86], [-6.64, -3.76, 30.54], [-1.64, 0.95, 7.37], [-3.3, 1.9, 9.04], [-1.65, 0.95, 10.7], [-3.3, 1.9, 14.01], [-1.65, 0.95, 15.68], [-3.3, 1.9, 17.35], [-1.65, 0.95, 20.56], [-3.3, 1.9, 22.22], [-1.65, 0.95, 23.89], [-3.34, 1.95, 27.19], [-1.71, 0.99, 28.87], [-3.34, 1.94, 30.54], [-3.29, 3.8, 7.37], [-4.95, 4.76, 9.04], [-3.3, 3.8, 10.7], [-4.95, 4.76, 14.01], [-3.3, 3.81, 15.68], [-4.95, 4.76, 17.35], [-3.3, 3.81, 20.56], [-4.95, 4.76, 22.22], [-3.3, 3.81, 23.89], [-4.99, 4.8, 27.2], [-3.34, 3.84, 28.87], [-4.99, 4.78, 30.52], [-9.89, 3.8, 7.37], [-9.89, -3.82, 9.04], [-9.89, 3.8, 10.7], [-9.9, -3.81, 14.01], [-8.25, -4.76, 15.68], [-9.9, -3.81, 17.35], [-8.25, -4.76, 20.56], [-9.9, -3.81, 22.22], [-8.25, -4.76, 23.89], [-9.94, -3.76, 27.21], [-8.28, -4.72, 28.87], [-9.93, -3.77, 30.49], [-9.89, -1.91, 7.37], [-1.65, 4.76, 9.04], [-9.89, -1.91, 10.7], [-1.65, 4.76, 14.01], [-9.9, -1.9, 15.68], [-1.65, 4.76, 17.35], [-9.9, -1.9, 20.56], [-1.65, 4.76, 22.22], [-9.9, -1.9, 23.89], [-1.69, 4.81, 27.21], [-9.93, -1.85, 28.87], [-1.7, 4.79, 30.51], [-1.64, 6.66, 7.37], [-3.3, 7.61, 9.04], [-1.65, 6.66, 10.7], [-3.3, 7.62, 14.01], [-1.65, 6.67, 15.68], [-3.3, 7.62, 17.35], [-1.65, 6.67, 20.56], [-3.3, 7.62, 22.22], [-1.65, 6.67, 23.89], [-1.69, -0.91, 27.2], [-1.71, 6.72, 28.88], [-1.71, -0.92, 30.54], [-5.48, 2.74, 43.03], [-3.16, 2.7, 42.53], [-4.92, 0.77, 41.96], [-7.31, 0.73, 41.51], [-3.79, 2.02, 40.33], [-6.2, 1.97, 39.84], [-7.99, -0.01, 39.18], [-5.57, 0.05, 38.6], [-5.5, 2.74, 37.58], [-3.08, 2.81, 36.98], [-4.88, 0.83, 36.36], [-7.3, 0.71, 35.82], [-3.77, 2.19, 34.7], [-6.05, 1.86, 34.23], [-8.0, 0.06, 33.56], [-5.71, -0.16, 33.13], [-9.11, -1.26, 43.03], [-6.79, -1.3, 42.53], [-8.55, -3.23, 41.96], [-1.04, 2.44, 41.51], [-7.42, -1.98, 40.33], [-9.83, -2.03, 39.84], [-1.72, 1.71, 39.18], [-9.2, -3.95, 38.6], [-9.11, -1.28, 37.57], [-6.71, -1.23, 36.98], [-8.49, -3.19, 36.33], [-1.0, 2.48, 35.85], [-7.35, -1.96, 34.63], [-9.77, -2.03, 34.2], [-1.7, 1.82, 33.65], [-9.29, -4.03, 33.16], [-2.84, 0.45, 43.03], [-0.52, 0.41, 42.53], [-3.93, 7.06, 41.96], [-4.67, -1.56, 41.51], [-1.15, -0.26, 40.33], [-3.56, -0.32, 39.84], [-5.35, -2.29, 39.18], [-4.58, 6.34, 38.6], [-2.86, 0.46, 37.57], [-0.43, 0.5, 36.97], [-3.88, 7.13, 36.32], [-4.63, -1.5, 35.85], [-1.12, -0.22, 34.61], [-3.65, -0.12, 34.22], [-5.13, -2.34, 33.68], [-4.46, 6.56, 33.22], [-6.47, -3.55, 43.03], [-5.8, 4.99, 42.53], [-7.56, 3.06, 41.96], [-9.95, 3.02, 41.51], [-6.43, 4.31, 40.33], [-8.84, 4.25, 39.84], [-10.63, 2.28, 39.18], [-8.21, 2.34, 38.6], [-6.49, -3.57, 37.57], [-5.73, 5.08, 36.99], [-7.52, 3.05, 36.35], [-9.92, 3.03, 35.8], [-6.42, 4.2, 34.67], [-8.83, 4.31, 34.18], [-10.46, 2.29, 33.54], [-8.08, 2.37, 33.19], [-1.85, 6.74, 43.03], [-9.43, 0.99, 42.53], [-1.29, 4.77, 41.96], [-3.68, 4.73, 41.51], [-10.06, 0.31, 40.33], [-2.57, 5.97, 39.84], [-4.36, 3.99, 39.18], [-1.95, 4.05, 38.6], [-1.86, 6.74, 37.57], [-9.35, 1.07, 36.98], [-1.24, 4.81, 36.35], [-3.66, 4.79, 35.85], [-10.03, 0.3, 34.68], [-2.47, 6.03, 34.27], [-4.35, 4.24, 33.59], [-1.97, 4.07, 33.18]], "relaxed_positions_A": [[-6.59, -1.91, 7.37], [-8.24, -0.96, 9.04], [-6.59, -1.91, 10.7], [-8.25, -0.95, 14.01], [-6.6, -1.9, 15.68], [-8.25, -0.95, 17.35], [-6.6, -1.9, 20.56], [-8.25, -0.95, 22.22], [-6.6, -1.9, 23.89], [-8.26, -0.93, 27.11], [-6.62, -1.89, 28.78], [-8.26, -0.93, 30.48], [-8.24, 0.95, 7.37], [-9.89, 1.9, 9.04], [-8.24, 0.95, 10.7], [-9.9, 1.9, 14.01], [-8.25, 0.95, 15.68], [-9.9, 1.9, 17.35], [-8.25, 0.95, 20.56], [-9.9, 1.9, 22.22], [-8.25, 0.95, 23.89], [-9.91, 1.92, 27.11], [-8.27, 0.96, 28.79], [-9.93, 1.92, 30.46], [-4.94, 6.66, 7.37], [-4.95, -0.96, 9.04], [-4.95, 6.66, 10.7], [-4.95, -0.95, 14.01], [-3.3, -1.9, 15.68], [-4.95, -0.95, 17.35], [-3.3, -1.9, 20.56], [-4.95, -0.95, 22.22], [-3.3, -1.9, 23.89], [-4.96, -0.95, 27.1], [-3.29, -1.91, 28.76], [-4.95, -0.95, 30.41], [-4.94, 0.95, 7.37], [-6.59, 1.9, 9.04], [-4.95, 0.95, 10.7], [-6.6, 1.9, 14.01], [-4.95, 0.95, 15.68], [-6.6, 1.9, 17.35], [-4.95, 0.95, 20.56], [-6.6, 1.9, 22.22], [-4.95, 0.95, 23.89], [-6.62, 1.91, 27.11], [-4.95, 0.96, 28.76], [-6.6, 1.92, 30.44], [-6.59, 3.8, 7.37], [-8.24, 4.76, 9.04], [-6.59, 3.8, 10.7], [-8.25, 4.76, 14.01], [-6.6, 3.81, 15.68], [-8.25, 4.76, 17.35], [-6.6, 3.81, 20.56], [-8.25, 4.76, 22.22], [-6.6, 3.81, 23.89], [-6.61, -3.8, 27.11], [-6.61, 3.82, 28.78], [-6.6, -3.79, 30.46], [-1.64, 0.95, 7.37], [-3.3, 1.9, 9.04], [-1.65, 0.95, 10.7], [-3.3, 1.9, 14.01], [-1.65, 0.95, 15.68], [-3.3, 1.9, 17.35], [-1.65, 0.95, 20.56], [-3.3, 1.9, 22.22], [-1.65, 0.95, 23.89], [-3.31, 1.91, 27.09], [-1.68, 0.96, 28.76], [-3.31, 1.91, 30.46], [-3.29, 3.8, 7.37], [-4.95, 4.76, 9.04], [-3.3, 3.8, 10.7], [-4.95, 4.76, 14.01], [-3.3, 3.81, 15.68], [-4.95, 4.76, 17.35], [-3.3, 3.81, 20.56], [-4.95, 4.76, 22.22], [-3.3, 3.81, 23.89], [-4.95, 4.76, 27.1], [-3.31, 3.8, 28.77], [-4.95, 4.76, 30.45], [-9.89, 3.8, 7.37], [-9.89, -3.82, 9.04], [-9.89, 3.8, 10.7], [-9.9, -3.81, 14.01], [-8.25, -4.76, 15.68], [-9.9, -3.81, 17.35], [-8.25, -4.76, 20.56], [-9.9, -3.81, 22.22], [-8.25, -4.76, 23.89], [-9.9, -3.8, 27.12], [-8.25, -4.76, 28.78], [-9.91, -3.8, 30.41], [-9.89, -1.91, 7.37], [-1.65, 4.76, 9.04], [-9.89, -1.91, 10.7], [-1.65, 4.76, 14.01], [-9.9, -1.9, 15.68], [-1.65, 4.76, 17.35], [-9.9, -1.9, 20.56], [-1.65, 4.76, 22.22], [-9.9, -1.9, 23.89], [-1.66, 4.77, 27.11], [-9.9, -1.88, 28.78], [-1.66, 4.77, 30.43], [-1.64, 6.66, 7.37], [-3.3, 7.61, 9.04], [-1.65, 6.66, 10.7], [-3.3, 7.62, 14.01], [-1.65, 6.67, 15.68], [-3.3, 7.62, 17.35], [-1.65, 6.67, 20.56], [-3.3, 7.62, 22.22], [-1.65, 6.67, 23.89], [-1.66, -0.94, 27.09], [-1.67, 6.69, 28.77], [-1.67, -0.94, 30.44], [-5.5, 2.73, 43.09], [-3.18, 2.69, 42.6], [-4.94, 0.76, 42.03], [-7.33, 0.72, 41.57], [-3.82, 2.01, 40.4], [-6.22, 1.96, 39.91], [-8.01, -0.01, 39.24], [-5.6, 0.04, 38.66], [-5.54, 2.75, 37.65], [-3.11, 2.81, 37.06], [-4.89, 0.86, 36.44], [-7.3, 0.73, 35.92], [-3.78, 2.26, 34.76], [-6.02, 1.81, 34.31], [-8.06, 0.17, 33.73], [-5.8, -0.16, 33.12], [-9.13, -1.27, 43.09], [-6.81, -1.31, 42.6], [-8.57, -3.24, 42.03], [-1.06, 2.44, 41.57], [-7.45, -1.99, 40.4], [-9.85, -2.04, 39.91], [-1.74, 1.7, 39.24], [-9.23, -3.96, 38.66], [-9.15, -1.28, 37.65], [-6.73, -1.23, 37.07], [-8.52, -3.19, 36.4], [-1.03, 2.47, 35.95], [-7.34, -1.9, 34.71], [-9.73, -2.1, 34.29], [-1.7, 1.82, 33.78], [-9.32, -4.12, 33.22], [-2.86, 0.44, 43.09], [-0.54, 0.41, 42.6], [-3.95, 7.05, 42.03], [-4.69, -1.56, 41.57], [-1.18, -0.27, 40.4], [-3.58, -0.33, 39.91], [-5.37, -2.3, 39.24], [-4.61, 6.33, 38.66], [-2.88, 0.45, 37.64], [-0.46, 0.5, 37.04], [-3.91, 7.15, 36.37], [-4.66, -1.46, 35.93], [-1.1, -0.24, 34.63], [-3.77, -0.04, 34.27], [-5.1, -2.31, 33.8], [-4.45, 6.69, 33.28], [-6.49, -3.56, 43.09], [-5.82, 4.98, 42.6], [-7.58, 3.05, 42.03], [-9.97, 3.01, 41.57], [-6.46, 4.3, 40.4], [-8.86, 4.25, 39.91], [-10.65, 2.27, 39.24], [-8.24, 2.33, 38.66], [-6.52, -3.58, 37.64], [-5.78, 5.11, 37.06], [-7.55, 3.07, 36.41], [-9.95, 3.03, 35.88], [-6.51, 4.15, 34.64], [-8.91, 4.36, 34.29], [-10.32, 2.23, 33.64], [-7.99, 2.49, 33.16], [-1.87, 6.73, 43.09], [-9.45, 0.98, 42.6], [-1.31, 4.76, 42.03], [-3.7, 4.72, 41.57], [-10.08, 0.3, 40.4], [-2.59, 5.96, 39.91], [-4.38, 3.99, 39.24], [-1.97, 4.05, 38.66], [-1.91, 6.73, 37.64], [-9.37, 1.07, 37.05], [-1.28, 4.8, 36.43], [-3.69, 4.79, 35.94], [-10.09, 0.24, 34.75], [-2.51, 6.02, 34.37], [-4.41, 4.35, 33.72], [-1.98, 4.09, 33.29]], "largest_force_eV_per_A": 0.072}, "run_times": ["structure search with the learned potential PET-MAD and D3 (200 atoms): 246 s on 16 vCPUs (AMD EPYC).", "r²SCAN+rVV10 potentials and edges of a bulk crystal in our DFT code (6 atoms): 6 s on 16 vCPUs (AMD EPYC).", "HSE06 band edges of a bulk crystal in our DFT code (6 atoms): 15 s on 16 vCPUs (AMD EPYC).", "r²SCAN+rVV10 relaxation of a slab in our DFT code, 3 runs (80 to 200 atoms): 121 to 1,466 s each on 16 vCPUs (AMD EPYC, Intel Xeon).", "r²SCAN+rVV10 single point of a slab in our DFT code (200 atoms): 451 s on 60 vCPUs (Intel Xeon).", "r²SCAN+rVV10 single point of a slab in our DFT code, 2 runs (80 to 120 atoms): 300 to 685 s each on 16 vCPUs (AMD EPYC)."]}